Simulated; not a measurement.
{"formula": "Sc13Zr3", "space_group": "Amm2", "property": "orbital make-up of the electronic states", "method": {"name": "r²SCAN, with Löwdin's projections of the states", "program": "our DFT code", "known_error": "In our tests on 61 crystals, our DFT code and VASP agreed within 0.05 eV on a centre and 1 point on a share nine times in ten, but another choice of orbitals often changes a share by 10 to 60% of itself, and typically moves a centre by 0.1 eV, or by 0.3 for an early metal's d and 0.7 for a metal's p."}, "notes": ["Our DFT code projects the states on free atoms' orbitals, made orthogonal by Löwdin's method, and our own script averages over energy, so counts and shares are approximate.", "A shell's centre is the mean energy of the middle 80% of its filled states, over all its element's atoms, and its marks are the means around their 10% and 90% points. Its count includes its share of the bonds, so a formally empty shell has one too.", "Energies are from the Fermi level, and states are counted down to −17 eV. A shell may have gaps between its marks, so its centre is a mean and needn't be a level. Weight in a distant band can pull a mark far out, and the centre too.", "Densities of states are of both spins, and are converged to about 5%, except beside narrow peaks and in dips. Those at the Fermi level are averaged over about 0.1 eV, so beside a steep edge they take in its tail.", "The rest of the states lies in shells that aren't named, such as most elements' outer s, or in no orbital, as between the atoms. Most metals' empty p shells aren't projected on, so their neighbours' counts and shares take in part of that weight.", "The d shell of Sc is wide enough to take in part of the neighbours' states, so its weight in the filled states and at the Fermi level can be too high.", "The remaining notes are on the crystal's structure and ground state.", "r²SCAN can give a metal moments that are too large, or that the real one lacks, and can choose the wrong order."], "caution": "The crystal's structure or ground state is in some doubt; see the notes after the results.", "values": {"filled_shells": {"Sc 3d": {"electrons_per_atom": 1.8, "centre_eV": -0.94, "lower_mark_eV": -2.1, "upper_mark_eV": -0.2}, "Zr 4d": {"electrons_per_atom": 3.2, "centre_eV": -1.05, "lower_mark_eV": -2.1, "upper_mark_eV": -0.3}}, "states_at_the_fermi_level_per_eV_per_atom": 0.84, "mean_states_per_eV_per_atom_in_ranges_from_the_fermi_level": {"−1.5 to 0 eV": 1.26, "−0.3 to 0 eV": 1.03, "0 to 0.3 eV": 0.83, "0 to 1.5 eV": 1.54}, "shares_at_the_fermi_level_percent": {"Sc 3d": 67, "Zr 4d": 19, "the rest": 14}, "states_at_the_fermi_level_per_eV_per_atom_of_its_element": {"Sc 3d": 0.68, "Zr 4d": 0.85}}, "structure": {"cell": {"a": 6.584, "b": 10.505, "c": 11.369}, "sites": [["Sc", "2a", 0, 0, -0.0004], ["Sc", "2a", 0, 0, 0.4973], ["Sc", "2b", 0.5, 0, 0], ["Sc", "4c", 0.2515, 0, 0.748], ["Sc", "4d", 0, 0.2433, 0.1672], ["Sc", "4e", 0.5, 0.2459, 0.1647], ["Sc", "8f", 0.2526, 0.2431, 0.415], ["Zr", "2b", 0.5, 0, 0.4984], ["Zr", "4c", 0.2522, 0, 0.248]], "relaxed_in": "r²SCAN", "starting_structure": "a guess, made by putting other elements into another crystal's structure, and relaxing or resizing it with learned potentials"}, "ground_state": {"method": "r²SCAN", "program": "our DFT code", "energy_above_hull_meV_per_atom": 7, "magnetic_order": "ferromagnetic"}, "notes_on_the_results": {"notes": ["Within 1.5 eV of the Fermi level the density of states, per eV and atom and averaged over about 0.1 eV, is highest (2.33) at +1.40 eV. Within 1.5 eV of the Fermi level it is lowest (0.79) at +0.15 eV.", "The remaining notes are on the crystal's structure and ground state.", "Learned potentials relaxed some other structures of this formula and put them higher, and DFT didn't calculate them, so one may still be lower."]}, "run_times": {"this_property": ["Our DFT code, r²SCAN single point with density of states (16 atoms, 150 k-points, 810-point k-mesh for the density of states, spin-polarised): 3.9 min on 16 vCPUs (AMD EPYC)."]}}